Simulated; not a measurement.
{"series": "Diffusion of B as an interstitial along grain boundaries of RhAl (CsCl type)", "what_changes": "the boundary", "about": "These values are gathered from the members' own records, and the series may have further members that aren't given here. A pair of members is compared in the methods that have both. The methods disagree on it if two put it in opposite orders, each by more than any stated margin, and it's otherwise too close to tell if one is within that margin. Signs are counted likewise. A percentage is null where the mean size is within the margin. Agreement between methods doesn't show that they're right.", "quantities": [{"quantity": "migration barrier in the easiest direction, in eV", "methods_and_checks": ["r²SCAN forms and saddles in the DFT code, from a learned potential's search, with the other methods as single points on those structures, scaled to their own lattices. They're at 0 K, with one defect in a small periodic cell. Each migration barrier counts from the lowest state in its own cell, so a boundary that binds the mover can have a higher one than the crystal and still carry more. A migration barrier leaves out the cost of forming the defect. Antisites weren't sought beside a guest, while one of the host's own defects stands for any small group that was found with that atom less or more. Too few measurements could be compared to pass or fail our migration barriers in conducting compounds. The mean error of r²SCAN was 1.56 eV for 3 loosely measured activation energies of guests in films of TiN (205% of their size, with all of ours too high). Such measurements disagree widely, and a film may have open gaps between its grains."], "members": [{"member": "Σ3 (112)[1-10] symmetric tilt boundary", "r²SCAN": 1.39, "PBEsol": 1.42, "RPBE": 1.29}, {"member": "Σ5 (310)[001] symmetric tilt boundary", "r²SCAN": 0.95, "PBEsol": 1.02, "RPBE": 0.87}, {"member": "Σ3 (111)[1-10] symmetric tilt boundary", "r²SCAN": 1.53, "PBEsol": 1.63, "RPBE": 1.4}], "agreement": {"margin": 0.05, "all methods": {"on_each_member's_sign": {"agree": 3, "disagree": 0}, "on_each_pair's_order": {"agree": 3, "disagree": 0}}, "PBEsol against r²SCAN": {"on_each_member's_sign": {"agree": 3, "disagree": 0}, "on_each_pair's_order": {"agree": 3, "disagree": 0}, "mean_difference": 0.0667, "mean_absolute_difference_as_percent_of_the_mean_size": 5.2, "mean_absolute_difference_in_changes_between_members_as_percent_of_their_mean_size": 12.1}, "RPBE against r²SCAN": {"on_each_member's_sign": {"agree": 3, "disagree": 0}, "on_each_pair's_order": {"agree": 3, "disagree": 0}, "mean_difference": -0.103, "mean_absolute_difference_as_percent_of_the_mean_size": 8.0, "mean_absolute_difference_in_changes_between_members_as_percent_of_their_mean_size": 8.6}}}, {"quantity": "segregation energy of the lowest state, in eV (negative where it's bound)", "methods_and_checks": ["r²SCAN forms and saddles in the DFT code, from a learned potential's search, with the other methods as single points on those structures, scaled to their own lattices. They're at 0 K, with one defect in a small periodic cell. Each migration barrier counts from the lowest state in its own cell, so a boundary that binds the mover can have a higher one than the crystal and still carry more. A migration barrier leaves out the cost of forming the defect. Antisites weren't sought beside a guest, while one of the host's own defects stands for any small group that was found with that atom less or more. Too few measurements could be compared to pass or fail our migration barriers in conducting compounds. The mean error of r²SCAN was 1.56 eV for 3 loosely measured activation energies of guests in films of TiN (205% of their size, with all of ours too high). Such measurements disagree widely, and a film may have open gaps between its grains. The perfect crystal's energy, from which a segregation energy counts, is corrected to a cell of 432 sites, by r²SCAN's change there, in every method. "], "members": [{"member": "Σ3 (112)[1-10] symmetric tilt boundary", "r²SCAN": -2.22, "PBEsol": -2.22, "RPBE": -1.99}, {"member": "Σ5 (310)[001] symmetric tilt boundary", "r²SCAN": -4.55, "PBEsol": -4.56, "RPBE": -4.0}, {"member": "Σ3 (111)[1-10] symmetric tilt boundary", "r²SCAN": -3.25, "PBEsol": -3.32, "RPBE": -2.89}], "agreement": {"margin": 0.05, "all methods": {"on_each_member's_sign": {"agree": 3, "disagree": 0}, "on_each_pair's_order": {"agree": 3, "disagree": 0}}, "PBEsol against r²SCAN": {"on_each_member's_sign": {"agree": 3, "disagree": 0}, "on_each_pair's_order": {"agree": 3, "disagree": 0}, "mean_difference": -0.0267, "mean_absolute_difference_as_percent_of_the_mean_size": 0.8, "mean_absolute_difference_in_changes_between_members_as_percent_of_their_mean_size": 3.0}, "RPBE against r²SCAN": {"on_each_member's_sign": {"agree": 3, "disagree": 0}, "on_each_pair's_order": {"agree": 3, "disagree": 0}, "mean_difference": 0.38, "mean_absolute_difference_as_percent_of_the_mean_size": 11.4, "mean_absolute_difference_in_changes_between_members_as_percent_of_their_mean_size": 13.7}}}, {"quantity": "migration barrier in the easiest direction less the perfect crystal's, in eV", "methods_and_checks": ["r²SCAN forms and saddles in the DFT code, from a learned potential's search, with the other methods as single points on those structures, scaled to their own lattices. They're at 0 K, with one defect in a small periodic cell. Each migration barrier counts from the lowest state in its own cell, so a boundary that binds the mover can have a higher one than the crystal and still carry more. A migration barrier leaves out the cost of forming the defect. Antisites weren't sought beside a guest, while one of the host's own defects stands for any small group that was found with that atom less or more. Too few measurements could be compared to pass or fail our migration barriers in conducting compounds. The mean error of r²SCAN was 1.56 eV for 3 loosely measured activation energies of guests in films of TiN (205% of their size, with all of ours too high). Such measurements disagree widely, and a film may have open gaps between its grains."], "members": [{"member": "Σ3 (112)[1-10] symmetric tilt boundary", "r²SCAN": 0.75, "PBEsol": 0.86, "RPBE": 0.7}, {"member": "Σ5 (310)[001] symmetric tilt boundary", "r²SCAN": 0.31, "PBEsol": 0.46, "RPBE": 0.28}, {"member": "Σ3 (111)[1-10] symmetric tilt boundary", "r²SCAN": 0.88, "PBEsol": 1.07, "RPBE": 0.81}], "agreement": {"margin": 0.05, "all methods": {"on_each_member's_sign": {"agree": 3, "disagree": 0}, "on_each_pair's_order": {"agree": 3, "disagree": 0}}, "PBEsol against r²SCAN": {"on_each_member's_sign": {"agree": 3, "disagree": 0}, "on_each_pair's_order": {"agree": 3, "disagree": 0}, "mean_difference": 0.15, "mean_absolute_difference_as_percent_of_the_mean_size": 23.2, "mean_absolute_difference_in_changes_between_members_as_percent_of_their_mean_size": 14.0}, "RPBE against r²SCAN": {"on_each_member's_sign": {"agree": 3, "disagree": 0}, "on_each_pair's_order": {"agree": 3, "disagree": 0}, "mean_difference": -0.05, "mean_absolute_difference_as_percent_of_the_mean_size": 7.7, "mean_absolute_difference_in_changes_between_members_as_percent_of_their_mean_size": 7.0}}}, {"quantity": "activation energy of that mover's dilute flux in the easiest direction less the perfect crystal's, in eV (with the segregation energy counted)", "methods_and_checks": ["r²SCAN forms and saddles in the DFT code, from a learned potential's search, with the other methods as single points on those structures, scaled to their own lattices. They're at 0 K, with one defect in a small periodic cell. Each migration barrier counts from the lowest state in its own cell, so a boundary that binds the mover can have a higher one than the crystal and still carry more. A migration barrier leaves out the cost of forming the defect. Antisites weren't sought beside a guest, while one of the host's own defects stands for any small group that was found with that atom less or more. Too few measurements could be compared to pass or fail our migration barriers in conducting compounds. The mean error of r²SCAN was 1.56 eV for 3 loosely measured activation energies of guests in films of TiN (205% of their size, with all of ours too high). Such measurements disagree widely, and a film may have open gaps between its grains. The perfect crystal's energy, from which a segregation energy counts, is corrected to a cell of 432 sites, by r²SCAN's change there, in every method. "], "members": [{"member": "Σ3 (112)[1-10] symmetric tilt boundary", "r²SCAN": -1.47, "PBEsol": -1.36, "RPBE": -1.29}, {"member": "Σ5 (310)[001] symmetric tilt boundary", "r²SCAN": -4.24, "PBEsol": -4.1, "RPBE": -3.72}, {"member": "Σ3 (111)[1-10] symmetric tilt boundary", "r²SCAN": -2.36, "PBEsol": -2.25, "RPBE": -2.08}], "agreement": {"margin": 0.05, "all methods": {"on_each_member's_sign": {"agree": 3, "disagree": 0}, "on_each_pair's_order": {"agree": 3, "disagree": 0}}, "PBEsol against r²SCAN": {"on_each_member's_sign": {"agree": 3, "disagree": 0}, "on_each_pair's_order": {"agree": 3, "disagree": 0}, "mean_difference": 0.12, "mean_absolute_difference_as_percent_of_the_mean_size": 4.5, "mean_absolute_difference_in_changes_between_members_as_percent_of_their_mean_size": 1.1}, "RPBE against r²SCAN": {"on_each_member's_sign": {"agree": 3, "disagree": 0}, "on_each_pair's_order": {"agree": 3, "disagree": 0}, "mean_difference": 0.327, "mean_absolute_difference_as_percent_of_the_mean_size": 12.1, "mean_absolute_difference_in_changes_between_members_as_percent_of_their_mean_size": 12.3}}}]}